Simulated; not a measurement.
{"title": "He dissolved in CuAl₂, between its sites and at its vacancies", "series": ["He in intermetallic compounds, at vacancies", "He in intermetallic compounds, between the sites", "Light impurities in CuAl₂, at Al vacancies", "Light impurities in CuAl₂, at Cu vacancies", "Light impurities in CuAl₂, between the sites"], "method": "Plane-wave PAW DFT in VASP 6.6.1, in a neutral periodic cell of the ideal crystal, of fixed size, with no spin–orbit coupling. The supercells have no spin, though PBEsol tested the guest's main structures for a moment. The learned potentials PET-MAD-S 1.6 and PET-OMAD-S 1.0 proposed structures and shaped the optimiser's steps, and give none of the values. r²SCAN relaxed them with quicker settings: a coarse 2×2×2 k-mesh, a smearing of 0.2 eV, a cutoff of 400 eV, and softer PAW datasets, some with fewer semicore shells. Those also gave the guest's force constants, by central differences with the host held still. Its final energies are single points at 500 eV, with the recommended or harder datasets, on a 5×5×5 mesh in the coarse mesh's density (Harris's energy), extrapolated from a smearing of 0.1 eV to none. For those each structure was given any symmetry that it had within 0.1 Å, and stretched to those datasets' lattice, which was relaxed at 800 eV. r²SCAN+rVV10, PBEsol and RPBE gave single points at those structures on the coarse mesh, stretched to each one's own lattice (for r²SCAN+rVV10 only to first order, by the pressure), and take r²SCAN's correction for the mesh and its force constants. Each relaxed its own gases and elements.", "search": "Each potential relaxed the guest from starts all over the crystal and within 2.8 Å of each vacancy, and shook the lowest forms. Forms with a neighbour of another element in the vacancy, and the guest at that neighbour's site, were also sought. r²SCAN screened the unlike low ones by single points, and relaxed the likeliest. A lower form can be missed, and the guest meets no other defect or guest. Twenty random cases were searched again, harder and from another seed but with the same potentials. They gave no lower interstitial, and one trap that was 0.04 eV lower. ", "definitions": "A solution energy is that of putting one guest atom in the crystal, in the lowest form found, and is positive where that costs energy. It's static unless it has the zero-point energies, of the guest and the gas alone. At a vacancy the guest may take the empty site or lie beside it, and the removed atom joins its own pure element (face-centred cubic Al; face-centred cubic Cu), so those energies are lower in a crystal that is poor in that element, and the sites are not for one equilibrium. A binding energy is that gained when an interstitial guest meets a vacancy that is already there. A solubility is the guests per host atom in equilibrium with 1 bar of each named gas, for an ideal gas and guests that don't meet. Above about −2 it only says how far the guest's activity must fall for the solution to be dilute, and any compound that the guest forms with the host would cap it. Values at a temperature count the guest's own harmonic vibrations and its equivalent places, but not the host's vibrations, expansion, melting or changes of phase, which can be worth a decade or two. A relaxation volume is the defect's swelling of the crystal at a fixed shape: the rise in the cell's pressure times its volume, over the bulk modulus for an even scaling of the perfect crystal. A free crystal's can differ much where the crystal is anisotropic or its atoms shift under pressure, and a small one even in sign. The strain energy is roughly what the even swelling would release, and hasn't been taken off.", "known_errors": "We found no sound measurement for this sort of guest and host, so these values are unchecked. In tests, a still finer mesh moved solution and binding energies by up to 0.07 eV (6%) in eight cases, harder datasets at 600 eV by up to 0.04 eV (1%) in six, and a self-consistent density moved five solution energies by up to 0.03 eV (1%). Seventeen metals' vacancies were within 3% of a second program's. The fine mesh's own correction can be 0.6 eV (20 to 60%), so the other methods, which borrow it, aren't wholly independent. The cell's size wasn't tested. Relaxation volumes come from the coarse mesh, and were up to 12% off for five interstitials, and probably about 20% for copper's vacancy, though one doubtful test gave 50%.", "host": {"name": "CuAl₂", "structure": "the θ phase", "space_group": "I4/mcm (140)", "r²SCAN lattice constants, Å": [5.994, 5.994, 4.793], "r²SCAN bulk modulus, under a uniform stretch with no relaxation, GPa": 113, "supercell": "96 sites, about 12 Å or more from their images", "formation energy, eV per atom": {"r²SCAN": -0.16, "r²SCAN+rVV10": -0.15, "PBEsol": -0.17, "RPBE": -0.15}, "r²SCAN mean Bader charges, e": {"Cu": -2.06, "Al": 1.03}}, "forms": {"as an interstitial": {"solution energy, eV": {"from He gas": {"static": {"r²SCAN": 2.27, "r²SCAN+rVV10": 2.3, "PBEsol": 2.22, "RPBE": 2.2}, "with zero-point energies": {"r²SCAN": 2.35, "r²SCAN+rVV10": 2.37, "PBEsol": 2.29, "RPBE": 2.27}}}, "agreement": "r²SCAN, r²SCAN+rVV10, PBEsol and RPBE put the static solution energy from He gas from 2.20 to 2.30 eV, a spread of 4% of r²SCAN's value.", "log₁₀ of the solubility in this form": {"under He": {"100 °C": {"r²SCAN": -37.6, "r²SCAN+rVV10": -37.9, "PBEsol": -36.9, "RPBE": -36.5}, "400 °C": {"r²SCAN": -23.7, "r²SCAN+rVV10": -23.9, "PBEsol": -23.3, "RPBE": -23.1}, "800 °C": {"r²SCAN": -17.2, "r²SCAN+rVV10": -17.3, "PBEsol": -17.0, "RPBE": -16.8}}}, "r²SCAN's lowest form": {"form": "The guest lies 1.35 Å from the nearest site, which is one of Al. Site with no atom of its own within 0.7 Å: Al (1.3 Å from the guest). An atom of Al (2.1 Å from the guest) lies off the sites, or shares one.", "guest's nearest atoms' distances, Å": {"Al": [2.05, 2.05]}, "guest's Bader charge, e": -0.15, "guest's Bader volume, Å³": 5.9, "quanta of the guest's vibrations, meV": [44, 49, 53], "relaxation volume, Å³": 13.6, "strain energy of the fixed cell, eV": 0.05, "atoms around the guest (x y z from it, Å)": "Al -1.45 -1.45 0.00; Al 1.45 1.45 0.00; Al 0.96 -0.96 2.48; Al -0.96 0.96 2.48; Al -0.96 0.96 -2.48; Al 0.96 -0.96 -2.48; Al 2.06 -2.06 0.00; Al -2.06 2.06 0.00; Cu 2.99 0.00 -1.21; Cu -2.99 0.00 -1.21; Cu 0.00 2.99 -1.21; Cu 0.00 -2.99 -1.21; Cu 2.99 0.00 1.21; Cu -2.99 0.00 1.21; Cu 0.00 2.99 1.21; Cu 0.00 -2.99 1.21"}}, "at the Al vacancy": {"lone vacancy's formation energy, eV": {"r²SCAN": 1.35, "r²SCAN+rVV10": 1.43, "PBEsol": 1.52, "RPBE": 1.31}, "solution energy, with the making of the vacancy, eV": {"from He gas": {"static": {"r²SCAN": 2.24, "r²SCAN+rVV10": 2.3, "PBEsol": 2.32, "RPBE": 2.2}, "with zero-point energies": {"r²SCAN": 2.31, "r²SCAN+rVV10": 2.36, "PBEsol": 2.39, "RPBE": 2.27}}}, "binding energy, eV": {"static": {"r²SCAN": 1.38, "r²SCAN+rVV10": 1.43, "PBEsol": 1.42, "RPBE": 1.3}, "with zero-point energies": {"r²SCAN": 1.39, "r²SCAN+rVV10": 1.44, "PBEsol": 1.42, "RPBE": 1.3}}, "agreement": "r²SCAN, r²SCAN+rVV10, PBEsol and RPBE put the static binding energy from 1.30 to 1.43 eV, a spread of 9% of r²SCAN's value.", "log₁₀ of the vacancies per host atom that would trap half of the guests": {"100 °C": {"r²SCAN": -19.3, "r²SCAN+rVV10": -19.9, "PBEsol": -19.7, "RPBE": -18.1}, "400 °C": {"r²SCAN": -10.9, "r²SCAN+rVV10": -11.3, "PBEsol": -11.2, "RPBE": -10.3}, "800 °C": {"r²SCAN": -7.1, "r²SCAN+rVV10": -7.3, "PBEsol": -7.2, "RPBE": -6.7}}, "in r²SCAN": {"form": "The guest is on a site of Al, 0.5 Å from its centre.", "guest's nearest atoms' distances, Å": {"Al": [2.51, 2.9, 2.9, 2.9, 2.9, 3.04, 3.04, 3.04, 3.04], "Cu": [2.8, 2.8, 2.8, 2.8]}, "guest's Bader charge, e": -0.09, "guest's Bader volume, Å³": 6.6, "quanta of the guest's vibrations, meV": [36, 48, 52], "relaxation volume, Å³": 1.1, "strain energy of the fixed cell, eV": 0.0, "atoms around the guest (x y z from it, Å)": "Al -1.77 1.77 0.00; Cu -0.64 -2.45 1.20; Cu 2.45 0.64 1.20; Cu 2.45 0.64 -1.20; Cu -0.64 -2.45 -1.20; Al -1.53 -0.36 2.43; Al 0.36 1.53 2.43; Al -1.53 -0.36 -2.43; Al 0.36 1.53 -2.43; Al 1.48 2.65 0.00; Al -2.65 -1.48 0.00; Al 1.39 -1.39 2.32; Al 1.39 -1.39 -2.32"}}, "at the Cu vacancy": {"lone vacancy's formation energy, eV": {"r²SCAN": 1.16, "r²SCAN+rVV10": 1.17, "PBEsol": 1.15, "RPBE": 1.02}, "solution energy, with the making of the vacancy, eV": {"from He gas": {"static": {"r²SCAN": 2.83, "r²SCAN+rVV10": 2.89, "PBEsol": 2.9, "RPBE": 2.65}, "with zero-point energies": {"r²SCAN": 2.9, "r²SCAN+rVV10": 2.95, "PBEsol": 2.97, "RPBE": 2.72}}}, "binding energy, eV": {"static": {"r²SCAN": 0.6, "r²SCAN+rVV10": 0.58, "PBEsol": 0.48, "RPBE": 0.56}, "with zero-point energies": {"r²SCAN": 0.6, "r²SCAN+rVV10": 0.59, "PBEsol": 0.48, "RPBE": 0.57}}, "agreement": "r²SCAN, r²SCAN+rVV10, PBEsol and RPBE put the static binding energy from 0.48 to 0.60 eV, a spread of 20% of r²SCAN's value.", "log₁₀ of the vacancies per host atom that would trap half of the guests": {"100 °C": {"r²SCAN": -9.6, "r²SCAN+rVV10": -9.4, "PBEsol": -7.9, "RPBE": -9.1}, "400 °C": {"r²SCAN": -6.0, "r²SCAN+rVV10": -5.9, "PBEsol": -5.1, "RPBE": -5.7}, "800 °C": {"r²SCAN": -4.3, "r²SCAN+rVV10": -4.2, "PBEsol": -3.7, "RPBE": -4.1}}, "in r²SCAN": {"form": "The guest is on a site of Al, 0.53 Å from its centre. An atom of Al (2.7 Å from the guest) stands on a site of Cu.", "guest's nearest atoms' distances, Å": {"Al": [2.51, 2.68, 2.88, 2.89, 2.91, 2.96, 2.99, 3.06, 3.13, 3.26], "Cu": [2.79, 2.79, 2.87]}, "guest's Bader charge, e": -0.1, "guest's Bader volume, Å³": 6.6, "quanta of the guest's vibrations, meV": [36, 48, 51], "relaxation volume, Å³": 8.5, "strain energy of the fixed cell, eV": 0.02, "atoms around the guest (x y z from it, Å)": "Al -1.75 1.80 0.01; Al 2.35 0.57 -1.14; Cu -0.59 -2.44 1.20; Cu -0.59 -2.45 -1.20; Cu 2.52 0.66 1.21; Al -1.48 -0.37 2.44; Al -1.52 -0.39 -2.43; Al 0.40 1.54 2.44; Al 0.27 1.57 -2.49; Al -2.60 -1.48 0.01; Al 1.44 -1.38 2.32; Al 1.49 2.75 0.07; Al 1.45 -1.58 -2.46"}}}, "run_times": ["a perfect crystal, relaxed in r²SCAN in VASP, 4 runs (1 to 6 atoms): 50 to 1,471 s each on 32 vCPUs (AMD EPYC, Intel Xeon).", "a perfect crystal, relaxed in PBEsol in VASP, 3 runs (1 to 6 atoms): 27 to 657 s each on 32 vCPUs (AMD EPYC).", "a perfect crystal, relaxed in RPBE in VASP, 3 runs (1 to 6 atoms): 27 to 984 s each on 32 vCPUs (AMD EPYC, Intel Xeon).", "a perfect crystal, relaxed in r²SCAN+rVV10 in VASP, 3 runs (1 to 6 atoms): 52 to 1,586 s each on 32 vCPUs (AMD EPYC, Intel Xeon).", "a reference gas, relaxed in r²SCAN in VASP, with its vibrations (1 atoms): 48 s on 16 vCPUs (AMD EPYC).", "a reference gas, relaxed in PBEsol in VASP, with its vibrations (1 atoms): 33 s on 16 vCPUs (AMD EPYC).", "a reference gas, relaxed in RPBE in VASP, with its vibrations (1 atoms): 43 s on 16 vCPUs (AMD EPYC).", "a reference gas, relaxed in r²SCAN+rVV10 in VASP, with its vibrations (1 atoms): 65 s on 16 vCPUs (AMD EPYC).", "single points in r²SCAN and r²SCAN+rVV10 in VASP, with Bader charges by critic2, and r²SCAN's levels on the fine mesh, 8 runs (95 to 97 atoms): 1,444 to 6,598 s each on 32 vCPUs (AMD EPYC, Intel Xeon).", "a PBEsol single point in VASP, on the coarse mesh, 8 runs (95 to 97 atoms): 329 to 510 s each on 16 vCPUs (AMD EPYC).", "a RPBE single point in VASP, on the coarse mesh, 8 runs (95 to 97 atoms): 340 to 1,007 s each on 16 vCPUs (AMD EPYC, Intel Xeon).", "a search for forms and paths with the learned potential PET-MAD-S 1.6, which only proposes structures (97 atoms): 620 s on 8 vCPUs (AMD EPYC).", "a search for forms and paths with the learned potential PET-OMAD-S 1.0, which only proposes structures (97 atoms): 508 s on 8 vCPUs (AMD EPYC).", "the choice of the next runs, with any further paths from the learned potential PET-MAD-S 1.6, 5 runs: 1 to 3 s each on 4 vCPUs (AMD EPYC, Intel Xeon).", "a r²SCAN single point in VASP, to screen a proposed structure, 17 runs (95 to 97 atoms): 374 to 1,091 s each on 16 vCPUs (AMD EPYC, Intel Xeon).", "a r²SCAN relaxation in VASP, with the guest's force constants, 3 runs (96 to 97 atoms): 862 to 1,311 s each on 32 vCPUs (AMD EPYC, Intel Xeon).", "a r²SCAN search for a saddle in VASP, with the guest's force constants and a descent to its ends, 3 runs (97 atoms): 1,832 to 6,887 s each on 32 vCPUs (AMD EPYC, Intel Xeon).", "PBEsol single points in VASP, with and without spin, 4 runs (96 to 97 atoms): 628 to 1,059 s each on 16 vCPUs (AMD EPYC, Intel Xeon).", "a search for single sites' forms with the learned potential PET-MAD-S 1.6, which only proposes structures, 2 runs (95 atoms): 163 to 310 s each on 4 vCPUs (AMD EPYC).", "a search for single sites' forms with the learned potential PET-OMat-S 1.0, which only proposes structures, 2 runs (95 atoms): 153 to 224 s each on 4 vCPUs (AMD EPYC).", "a r²SCAN relaxation in VASP, 2 runs (95 atoms): 719 to 794 s each on 32 vCPUs (AMD EPYC, Intel Xeon).", "a search for the guest's forms at a vacancy with the learned potential PET-MAD-S 1.6, which only proposes structures, 4 runs (96 atoms): 118 to 205 s each on 8 vCPUs (AMD EPYC, Intel Xeon).", "a search for the guest's forms at a vacancy with the learned potential PET-OMAD-S 1.0, which only proposes structures, 2 runs (96 atoms): 128 to 129 s each on 8 vCPUs (AMD EPYC)."]}